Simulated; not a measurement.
{"property": "how strain changes a point defect's energies", "host": "wurtzite GaN", "formula": "GaN", "defect": "Os on a site of Ga", "symbol": "Os_Ga", "method": "Plane-wave PAW DFT, in a supercell of 300 sites with one k-point at Γ, Gaussian smearing of 0.01 eV and no symmetry, at 0 K and without vibrations, dispersion or spin–orbit coupling. Each charge starts from its own lowest site, structure and spin, which a search of many sites, rebonded shapes and random moves had found in r²SCAN and HSE06, without strain. HSE06 relaxed the atoms to 0.005 eV/Å without strain, and to 0.01 at each strain of the series. DD-r²SCAN, r²SCAN and HSEsol each moved the atoms again, without strain. Each method has its own lattice and elastic constants, and its cutoff's middle is 510 eV in HSE06, 570 eV in DD-r²SCAN, 570 eV in r²SCAN and 570 eV in HSEsol. DD-r²SCAN is a dielectric-dependent global hybrid on r²SCAN, whose 18.4% of exact exchange is the inverse of r²SCAN's optical permittivity. G₀W₀ gives only the slope of the host's gap, on r²SCAN's orbitals and lattice and among 6×6×2 k-points, and warned that its gap or screening isn't converged. Each relaxed cell was searched for lower electronic states, with an open shell's net spin held. A strained one starts from the unstrained structure and magnetic order, so another form may come lower under strain. Dipoles come from the stress less the perfect supercell's, averaged over the defect's own symmetry. Charged formation energies have Kumagai and Oba's correction, with r²SCAN's static permittivity and its slope in the strain. Their dipoles take the band edge's own slope, in place of the program's estimated offset.", "known_error": "Against measurements, and as a share of their mean size, HSE06 missed the volumes of 12 dopants in Si, Ge, GaAs and diamond by 20% on average, the pressure shifts of 16 levels in Si, Ge, GaAs and InP by 19%, and the traceless dipoles of 6 defects in Si and diamond by 26%, with every clear sign right. Most of those levels' shifts are largely the band's own. No other host was checked, and so no oxide or nitride.", "definitions": "Strain and stress are positive in tension. The conventional cell's a lies along x and its b in the plane of x and y, and tensors are listed as xx, yy, zz, yz, xz and xy. The elastic dipole is minus the formation energy's slope in the strain, with the atoms' chemical potentials fixed. The relaxation volume is that energy's slope in the pressure, where 1 Å³ is 6.24 meV/GPa. It's the crystal's change of volume at a fixed number of sites. An atom's listed neighbours are only its nearest, and may leave out bonds that are over about a tenth longer. A charged defect's values depend on where its electrons go, and have the Fermi level tied to the valence band's top unless they name the conduction band. Where a strain splits either edge, dipoles and slopes take its mean, while the series takes the highest valence state and the lowest conduction one. Under biaxial strain the crystal is a film on the named plane with a free face, and under uniaxial stress a bar along the named direction with free sides, both by linear elasticity. Slopes are for the printed orientation under each equivalent plane or direction. The series takes at each sign the one that lowers the energy most, as if the defect could turn. Each charge is oriented and turned by itself, so the difference of two charges' printed slopes needn't be a level's. The values hold only for the printed form and its copies under the host's symmetry. Any form on an unlike site or along an unlike bond (basal instead of along c, or the reverse) wasn't strained, though it can lie close in energy and have slopes of the other sign.", "notes": ["By the search it can also take the charge +3, at which it wasn't strained.", "r²SCAN has no value for the charge 0, since a carrier spread over the supercell."], "host_crystal": {"space_group": "P6_3mc", "a_b_c_Å": {"HSE06": [3.185, 3.185, 5.178], "DD-r²SCAN": [3.171, 3.171, 5.157], "r²SCAN": [3.184, 3.184, 5.184], "HSEsol": [3.162, 3.162, 5.143]}, "volume_per_atom_Å3": {"HSE06": 11.37, "DD-r²SCAN": 11.23, "r²SCAN": 11.38, "HSEsol": 11.13}, "bulk_modulus_GPa": {"HSE06": 199, "DD-r²SCAN": 209, "r²SCAN": 196, "HSEsol": 210}, "elastic_constants_in_HSE06_GPa": {"C11": 368, "C12": 134, "C13": 96, "C33": 402, "C44": 101, "C66": 117}, "band_gap_eV": {"HSE06": 3.22, "DD-r²SCAN": 3.81, "r²SCAN": 2.37, "HSEsol": 3.33}, "gap_under_pressure_meV_per_GPa": {"HSE06": 38.6, "DD-r²SCAN": 37.6, "r²SCAN": 35.7, "HSEsol": 36.7, "G₀W₀": 46.2}, "dipole_to_add_per_unit_charge_for_the_conduction_band_in_HSE06_eV": [5.9, 5.9, 11.2, 0.0, 0.0, 0.0]}, "states": [{"charge": 2, "net_spin_μB": 1, "structure_in_HSE06": {"point_group_within_0.04_Å": "m", "in_words": "One Os has 4 N at 1.88 to 1.96 Å, and lies on a site of Ga, which in the perfect crystal has 4 neighbours at a mean 1.95 Å. The largest moments, in μB, are 0.61 on Os.", "nearest_atoms_Å": ["Os 0.00 0.00 0.00", "N 1.53 -0.97 -0.52", "N -0.07 1.81 -0.52", "N -1.61 -0.93 -0.54", "N -0.06 -0.03 1.96"]}, "Bader_charges_and_volumes_in_HSE06": "Os +1.67 e and 14.0 Å³; the perfect host's Ga +1.69 e and 9.1 Å³; the perfect host's N -1.69 e and 13.7 Å³", "elastic_dipole_eV": {"HSE06": [8.7, 9.1, 0.7, -0.1, -0.2, -0.3], "DD-r²SCAN": [9.2, 9.7, 0.8, -0.1, -0.2, -0.4], "r²SCAN": [9.5, 9.9, 1.2, -0.1, -0.2, -0.4], "HSEsol": [9.1, 9.5, 0.4, -0.1, -0.3, -0.4]}, "relaxation_volume_Å3": {"HSE06": 4.9, "DD-r²SCAN": 5.0, "r²SCAN": 5.6, "HSEsol": 4.8}, "relaxation_volume_with_the_Fermi_level_at_the_conduction_band_Å3": {"HSE06": 17.3, "DD-r²SCAN": 17.1, "r²SCAN": 17.1, "HSEsol": 16.6}, "slopes_of_the_formation_energy": {"meV_per_%_of_biaxial_strain": {"(0 0 1)": {"HSE06": -174, "DD-r²SCAN": -185, "r²SCAN": -189, "HSEsol": -184}}, "meV_per_%_of_strain_under_uniaxial_stress": {"[1 0 0], [1 1 0]": {"HSE06": -56, "DD-r²SCAN": -59, "r²SCAN": -61, "HSEsol": -59}, "[0 1 0]": {"HSE06": -64, "DD-r²SCAN": -69, "r²SCAN": -69, "HSEsol": -67}}}}, {"charge": 1, "net_spin_μB": 0, "structure_in_HSE06": {"point_group_within_0.1_Å": "3m", "in_words": "One Os has 4 N at 1.95 to 2.02 Å, and lies on a site of Ga, which in the perfect crystal has 4 neighbours at a mean 1.95 Å.", "nearest_atoms_Å": ["Os 0.00 0.00 0.00", "N 1.62 -0.94 -0.53", "N 0.00 1.87 -0.53", "N -1.62 -0.94 -0.53", "N 0.00 0.00 2.02"]}, "Bader_charges_and_volumes_in_HSE06": "Os +1.43 e and 14.9 Å³", "elastic_dipole_eV": {"HSE06": [6.2, 6.2, 1.2, 0.0, 0.0, 0.0], "DD-r²SCAN": [6.8, 6.8, 1.4, 0.0, 0.0, 0.0], "r²SCAN": [6.8, 6.8, 1.7, 0.0, 0.0, 0.0], "HSEsol": [6.6, 6.6, 0.8, 0.0, 0.0, 0.0]}, "relaxation_volume_Å3": {"HSE06": 3.6, "DD-r²SCAN": 3.8, "r²SCAN": 4.2, "HSEsol": 3.6}, "relaxation_volume_with_the_Fermi_level_at_the_conduction_band_Å3": {"HSE06": 9.8, "DD-r²SCAN": 9.8, "r²SCAN": 9.9, "HSEsol": 9.4}, "slopes_of_the_formation_energy": {"meV_per_%_of_biaxial_strain": {"(0 0 1)": {"HSE06": -119, "DD-r²SCAN": -129, "r²SCAN": -127, "HSEsol": -128}}, "meV_per_%_of_strain_under_uniaxial_stress": {"[1 0 0], [1 1 0], [0 1 0]": {"HSE06": -40, "DD-r²SCAN": -43, "r²SCAN": -43, "HSEsol": -43}}}}, {"charge": 0, "net_spin_μB": 1, "structure_in_HSE06": {"point_group_within_0.04_Å": "m", "in_words": "One Os has 4 N at 1.96 to 2.07 Å, and lies 0.22 Å from a site of Ga, which in the perfect crystal has 4 neighbours at a mean 1.95 Å. The largest moments, in μB, are 0.62 on Os.", "nearest_atoms_Å": ["Os 0.00 0.00 0.00", "N 0.00 1.89 -0.54", "N 1.61 -1.16 -0.49", "N -1.61 -1.16 -0.49", "N 0.00 -0.16 2.06"]}, "Bader_charges_and_volumes_in_HSE06": "Os +1.14 e and 16.3 Å³", "elastic_dipole_eV": {"HSE06": [3.7, 9.3, 1.3, 0.1, 0.0, 0.0], "DD-r²SCAN": [4.5, 10.3, 1.3, 0.2, 0.0, 0.0], "HSEsol": [3.8, 9.3, 1.2, -0.1, 0.0, 0.0]}, "relaxation_volume_Å3": {"HSE06": 3.8, "DD-r²SCAN": 4.1, "HSEsol": 3.6}, "slopes_of_the_formation_energy": {"meV_per_%_of_biaxial_strain": {"(0 0 1)": {"HSE06": -124, "DD-r²SCAN": -141, "HSEsol": -125}}, "meV_per_%_of_strain_under_uniaxial_stress": {"[1 0 0]": {"HSE06": -5, "DD-r²SCAN": -9, "HSEsol": -5}, "[1 1 0], [0 1 0]": {"HSE06": -61, "DD-r²SCAN": -67, "HSEsol": -60}}}}], "levels": [{"transition": "(+2/+1)", "above_the_valence_band_eV": {"HSE06": 1.0, "DD-r²SCAN": 1.22, "r²SCAN": 0.62, "HSEsol": 0.97}, "growth_of_its_distance_from_the_valence_band_meV_per_GPa": {"HSE06": -8, "DD-r²SCAN": -8, "r²SCAN": -9, "HSEsol": -8}, "growth_of_its_distance_from_the_conduction_band_meV_per_GPa": {"HSE06": 47, "DD-r²SCAN": 45, "r²SCAN": 45, "HSEsol": 45}}, {"transition": "(+1/0)", "above_the_valence_band_eV": {"HSE06": 2.88, "DD-r²SCAN": 3.07, "HSEsol": 2.88}, "growth_of_its_distance_from_the_valence_band_meV_per_GPa": {"HSE06": 1, "DD-r²SCAN": 2, "HSEsol": 0}, "growth_of_its_distance_from_the_conduction_band_meV_per_GPa": {"HSE06": 37, "DD-r²SCAN": 36, "HSEsol": 36}}], "agreement_of_the_methods": "Each of the defect's volumes and slopes has 3 to 4 methods. Of the 16 that aren't close to zero, they agree on every sign, and their range is a median 8% of the largest size. They agree on the order of the charges' volumes.", "series_in_HSE06": {"hydrostatic_pressure": {"volume_change_%": [-1.5, 0.0, 1.5], "pressure_GPa": [3.09, 0.0, -2.88], "band_gap_eV": [3.341, 3.225, 3.11], "charge_+2": {"change_in_formation_energy_meV": [93, 0, -90], "the_same_at_the_conduction_band_meV": [325, 0, -320], "mean_distance_from_Os_to_its_4_nearest_N_Å": [1.91, 1.915, 1.919]}, "charge_+1": {"change_in_formation_energy_meV": [69, 0, -66], "the_same_at_the_conduction_band_meV": [185, 0, -181], "mean_distance_from_Os_to_its_4_nearest_N_Å": [1.959, 1.965, 1.97]}, "charge_0": {"change_in_formation_energy_meV": [72, 0, -70], "mean_distance_from_Os_to_its_4_nearest_N_Å": [2.027, 2.033, 2.04]}, "(+2/+1)_above_the_valence_band_eV": [0.98, 1.003, 1.027], "(+1/0)_above_the_valence_band_eV": [2.883, 2.88, 2.876]}, "biaxial_strain_on_(0 0 1)": {"strain_%": [-2.0, -1.0, 0.0, 1.0, 2.0], "stress_GPa": [-9.77, -4.71, 0.0, 4.37, 8.4], "volume_change_per_unit_strain": 1.52, "band_gap_eV": [3.321, 3.282, 3.225, 3.094, 2.944], "rise_of_the_valence_top_beyond_its_mean_slope_meV": [15, 4, 0, 62, 137], "charge_+2": {"change_in_formation_energy_meV": [366, 179, 0, -54, -86], "the_same_at_the_conduction_band_meV": [559, 293, 0, -316, -648], "mean_distance_from_Os_to_its_4_nearest_N_Å": [1.903, 1.909, 1.915, 1.92, 1.926]}, "charge_+1": {"change_in_formation_energy_meV": [250, 122, 0, -58, -102], "the_same_at_the_conduction_band_meV": [346, 179, 0, -189, -383], "mean_distance_from_Os_to_its_4_nearest_N_Å": [1.951, 1.958, 1.965, 1.971, 1.978]}, "charge_0": {"change_in_formation_energy_meV": [220, 118, 0, -126, -254], "mean_distance_from_Os_to_its_4_nearest_N_Å": [2.014, 2.023, 2.033, 2.043, 2.053]}, "(+2/+1)_above_the_valence_band_eV": [0.886, 0.946, 1.003, 0.999, 0.987], "(+1/0)_above_the_valence_band_eV": [2.85, 2.875, 2.88, 2.811, 2.728]}, "uniaxial_stress_along_[1 0 0]_unless_another_is_named": {"strain_%": [-1.0, 0.0, 1.0], "stress_GPa": [-3.15, 0.0, 3.02], "volume_change_per_unit_strain": 0.52, "band_gap_eV": [3.206, 3.225, 3.166], "rise_of_the_valence_top_beyond_its_mean_slope_meV": [39, 0, 36], "charge_+2": {"direction": ["[1 0 0]", null, "[0 1 0]"], "change_in_formation_energy_meV": [132, 0, 5], "the_same_at_the_conduction_band_meV": [94, 0, -113], "mean_distance_from_Os_to_its_4_nearest_N_Å": [1.913, 1.915, 1.917]}, "charge_+1": {"change_in_formation_energy_meV": [78, 0, -6], "the_same_at_the_conduction_band_meV": [59, 0, -65], "mean_distance_from_Os_to_its_4_nearest_N_Å": [1.962, 1.965, 1.967]}, "charge_0": {"direction": ["[1 0 0]", null, "[1 1 0]"], "change_in_formation_energy_meV": [3, 0, -67], "mean_distance_from_Os_to_its_4_nearest_N_Å": [2.03, 2.033, 2.037]}, "(+2/+1)_above_the_valence_band_eV": [0.949, 1.003, 0.992], "(+1/0)_above_the_valence_band_eV": [2.804, 2.88, 2.819]}}, "run_times": ["HSE06 relaxation and search for lower states of the perfect supercell, in the DFT code (300 atoms): 44 s on one H100.", "HSE06 relaxation and search for lower states, in the DFT code, 3 runs (300 atoms): 3,389 to 4,987 s each on 32 vCPUs (AMD EPYC 9755, Intel Xeon).", "HSE06 relaxations and searches for lower states under strain of the perfect supercell, in the DFT code, 5 runs (300 atoms): 83 to 145 s each on one H200.", "HSE06 relaxations and searches for lower states under strain, in the DFT code, 3 runs (300 atoms): 16,291 to 32,923 s each on 32 vCPUs (AMD EPYC, Intel Xeon).", "DD-r²SCAN relaxation and search for lower states of the perfect supercell, in the DFT code (300 atoms): 58 s on one H200.", "DD-r²SCAN relaxation and search for lower states, in the DFT code, 3 runs (300 atoms): 99 to 143 s each on one H100.", "r²SCAN relaxation and search for lower states of the perfect supercell, in the DFT code (300 atoms): 103 s on 32 vCPUs (AMD EPYC).", "r²SCAN relaxation and search for lower states, in the DFT code, 3 runs (300 atoms): 280 to 482 s each on 32 vCPUs (AMD EPYC 9755).", "HSEsol relaxation and search for lower states of the perfect supercell, in the DFT code (300 atoms): 53 s on one H200.", "HSEsol relaxation and search for lower states, in the DFT code, 3 runs (300 atoms): 82 to 123 s each on one H100."]}